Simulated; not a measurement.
{"capacitor": "A film of polar (Pca2₁) ZrO₂ (001), 8 cation planes thick, at the polar bulk's lattice, between CoAl(110) electrodes, polarised upwards, with one O moved from the film's outermost layer into the electrode at the top face", "model": "It's a periodic stack at 0 K, which starts as one domain with abrupt, coherent interfaces, though the search may move their outermost anions. One slab of the electrode joins the film's top to the next image's bottom, which shorts the capacitor. The cell's area is 80.0 Å², each plane has 6 of the film's cations, and the electrodes are strained onto it. Unless a change is named, the film starts stoichiometric, with each face ending in half of a plane of O, one for each outermost cation. Polarisation is counted from the cubic fluorite's, with every O kept between its two planes of cations.", "method": "Plane-wave PAW DFT in VASP 6.6.1 at 520 eV, with 2 irreducible k-points, Gaussian smearing of 0.15 eV and no spin. For each face the learned potential PET-MAD proposed structures, from a basin-hopping search of the registry and the outermost atoms' places, at one orientation of the electrode. Where it found several low ones, they were ranked by three DFT steps each, in a film of 6 cation planes whose middle was held as in the bulk. The whole stack's atoms and its third cell vector were then relaxed in r²SCAN+rVV10, with PET-MAD proposing the steps. Every other method is a single point on that structure. In that relaxed stack PET-MAD tried 18 anions to take and 24 places for the atom. After three DFT steps its best starts had 0.00 eV and 0.32 eV over the one that was relaxed in r²SCAN+rVV10, as a neutral cell. The defect repeats every 80 Å² (1.3×10¹⁴ cm⁻²), with its nearest image 5.3 Å away. A defect can trade electrons with the electrodes, and a charged one is then a sheet of charge, which can cost more than a dilute one would. No atom enters or leaves the cell. Where atoms took each other's sites, the defect is given where it ended. The emptied site is carried with the cation planes beside it. The bands' shifts are those of the electrostatic potential at the cations. A barrier is the distance from the Fermi level to the film's band edge, extrapolated to its outermost cations along the straight line of the electrostatic potential at its middle's atoms, whose slope is the field. In a polar (001) fluorite that line is fitted with a tail from each face, which falls to 31% a plane, so its field is the one that the middle would have without the faces' distortions. r²SCAN+rVV10's edges are those of a crystal that repeats the film's middle, on a Γ-centred mesh and without spin–orbit coupling. A layer's offset is null where it lacks a fifth or more of the bulk's anions. The outermost layer has the O on both sides of the outermost cations.", "known_errors": "Against measurements of which electrode takes more oxygen from Hf₀.₅Zr₀.₅O₂, three of four pairs are in the right order, which just misses our mark. TiN rightly comes before RuO₂, Mo and Pt, but W wrongly comes after Pt, by 0.3 eV (9%). Faces of nearly the same energy can have very different barriers, and the search can miss a lower one. Between HfO₂, Hf₀.₅Zr₀.₅O₂ and ZrO₂ on one electrode, beyond the usual shift between those films, 30% of the barriers differed by over 0.25 eV (14% of their mean), and the worst by 2.5 eV, which can reverse the change on switching. So such a difference may come from the face that was found, and not from the film or electrode.", "numerical_checks": "The relaxation took 6 DFT points, and left a largest force of 0.023 eV/Å. A single point with spin ended with moments of up to 0.87 µB, on Co, and an energy 0.150 eV a cell lower.", "doubts": ["The electrode is strained by up to 6.5%.", "In the capacitor that it's compared with, spin moves r²SCAN+rVV10's barriers by up to 0.108 eV (2.5% of its gap), and the voltage across the film from 1.117 to 1.220 V (by 9%)."], "the_film's_bulk": {"lattice": "stress-free", "atoms_in_its_cell": 12, "that_cell's_r²SCAN+rVV10_edges_A": [5.269, 5.059, 5.081], "angles_deg": [90.0, 90.0, 90.0], "gaps_eV": {"r²SCAN+rVV10": 4.39, "PBEsol": 3.83, "LDA": 3.79, "RPBE": 3.93, "TASK": 5.1, "HSE06": 5.53}, "the_polar_phase's_r²SCAN+rVV10_polarisation_across_the_film_uC_per_cm2": 54.3, "its_PBEsol_optical_permittivity": 5.43}, "the_electrodes": {"crystal": "CsCl-type CoAl", "face": "CoAl(110)", "r²SCAN+rVV10_bulk_a_b_c_A": [2.817, 2.817, 2.817], "principal_strains_to_fit_the_film_percent": [-4.7, -6.5], "atomic_planes": 5, "atoms_in_its_first_plane": {"Al": 8, "Co": 8}}, "energy_to_make_it_eV": {"r²SCAN+rVV10": 2.55, "PBEsol": 2.46, "LDA": 2.2, "RPBE": 3.04, "the_methods_agree_in_sign": "yes", "PBEsol_on_a_finer_k-mesh": 2.49, "r²SCAN+rVV10_with_spin": 2.65}, "without_the_defect": {"outcome": "It stays polar, with 120% of the bulk's polarisation across its middle.", "r²SCAN+rVV10_barriers_at_the_bottom_and_top_eV": {"for_electrons": [1.12, 2.24], "for_holes": [3.3, 2.18]}, "r²SCAN+rVV10_upward_field_MV_per_cm": 6.4}, "r²SCAN+rVV10_surroundings": {"the_emptied_site": {"height_above_the_bottom_cation_plane_A": 17.55, "its_nearest_atoms_before_A": "Al 1.92; Zr 2.03; Zr 2.14; Zr 2.49; O 2.56; O 2.62; O 2.64; O 2.65", "and_after_A": "O 1.63; Zr 1.82; Zr 2.28; O 2.33; O 2.44; O 2.55; Zr 2.55; O 2.55"}, "the_moved_or_added_atom": {"height_above_the_bottom_cation_plane_A": 20.86, "its_nearest_atoms_A": "Al 1.89; Al 1.92; Co 1.93; Al 1.95; Co 1.95; Al 1.98; Co 2.82; Co 2.91", "Bader_charge_e": -1.65, "depth_past_the_electrode's_first_plane_of_metal_A": 0.88}, "electrons_that_the_electrode's_own_atoms_gain_at_the_bottom_and_top_by_Bader": [0.07, -0.77], "cation_planes_from_the_bottom": {"height_A": [0.0, 2.52, 5.06, 7.59, 10.12, 12.63, 15.11, 17.54], "cations'_offset_above_their_layer's_anions_A": [null, 0.33, 0.34, 0.34, 0.35, 0.35, 0.35, null], "that_offset_in_the_bulk_A": [0.29, 0.29, 0.29, 0.29, 0.29, 0.29, 0.29, 0.29], "states_at_the_Fermi_level_per_eV_and_cation": [0.037, 0.0027, 0.00012, 1.1e-05, 2.9e-05, 0.00032, 0.005, 0.07], "cations'_mean_Bader_charge_e": [2.54, 2.68, 2.68, 2.68, 2.68, 2.68, 2.67, 2.32], "that_offset_without_the_defect_A": [null, 0.34, 0.34, 0.34, 0.35, 0.36, 0.37, null], "the_defect's_shift_of_the_bands_against_the_Fermi_level_eV": [-0.05, -0.08, -0.11, -0.14, -0.18, -0.24, -0.3, -0.08]}}, "r²SCAN+rVV10_structure": {"formula": "O96Zr48Al40Co40", "cell_A": [[5.269, 0.0, 0.0], [0.0, 15.177, 0.0], [-1.634, -6.704, 31.145]], "only_these_atoms_are_printed": "those within 4.5 Å of the defect", "the_emptied_site_x_y_z_A": [4.75, 10.77, 17.55], "atoms_x_y_z_A": "O 4.46 11.06 13.42; O 1.22 9.15 13.92; O 3.79 8.69 13.92; Zr 5.01 9.97 15.14; Zr 2.40 12.79 15.20; O 0.78 11.68 15.70; O 3.65 11.25 16.43; O 3.87 8.63 16.45; O 3.85 13.80 16.47; O 1.18 9.17 16.51; O 1.20 14.05 16.59; O 4.60 5.78 17.26; Zr 2.61 5.07 17.44; Zr 5.15 12.54 17.47; Zr 0.01 2.61 17.52; Zr 0.10 7.64 17.55; Zr 2.68 9.82 17.73; O 1.56 11.54 18.26; Co 4.77 5.17 19.06; Al 0.71 10.76 19.83; Co 4.64 1.33 19.92; Co 2.00 1.30 19.93; Co 2.00 12.71 19.94; Al 3.38 3.28 19.95; Co 4.67 8.87 19.99; Co 2.07 5.14 20.00; Al 3.37 7.02 20.02; Co 4.66 12.69 20.06; Co 2.05 8.93 20.12; Al 0.74 3.29 20.17; Al 0.72 6.98 20.23; Al 3.41 10.80 20.28; O 4.66 4.43 20.86; Al 3.34 1.30 22.03; Al 0.72 1.30 22.03; Al 3.37 5.14 22.09; Al 0.73 5.14 22.13; Co 2.06 3.22 22.14; Co 2.07 7.01 22.18; Co 4.67 7.07 22.26; Co 4.66 3.11 22.27; Co 4.67 5.13 24.15; Co 2.05 5.13 24.16; Al 0.74 3.23 24.18; Al 3.35 3.22 24.21; Al 0.73 7.04 24.23; Al 3.37 7.04 24.25"}, "notes_on_the_results": {"doubts": ["At one face or both, the electrode's atoms moved by a median of up to 0.3 Å against the film, so the energy includes its sliding or rearranging."]}, "run_times": ["r²SCAN+rVV10 relaxation of the film's bulk crystal in VASP (12 atoms): 608 s on 32 vCPUs (AMD EPYC).", "r²SCAN+rVV10, PBEsol, LDA, RPBE, TASK band edges of the film's bulk crystal in VASP (12 atoms): 92 s on 32 vCPUs (AMD EPYC).", "HSE06 band edges of the film's bulk crystal in VASP (12 atoms): 2,387 s on 32 vCPUs (AMD EPYC).", "r²SCAN+rVV10 Berry phases and PBEsol optical permittivity of the film's bulk crystal in VASP (12 atoms): 736 s on 32 vCPUs (AMD EPYC).", "r²SCAN+rVV10 relaxation of an electrode's bulk crystal in VASP (2 atoms): 168 s on 16 vCPUs (AMD EPYC).", "search for an interface's structure with the learned potential PET-MAD, 2 runs (152 atoms): 857 to 1,130 s each on 32 vCPUs (AMD EPYC, Intel Xeon).", "first relaxation of a capacitor with the learned potential PET-MAD, 8 runs (188 to 224 atoms): 21 to 55 s each on 8 vCPUs (AMD EPYC, Intel Xeon).", "r²SCAN+rVV10 relaxation of a capacitor in VASP, with steps from PET-MAD, 11 runs (188 to 224 atoms): 2,075 to 6,706 s each on 32 vCPUs (AMD EPYC, Intel Xeon).", "search for a defect's site with the learned potential PET-MAD (224 atoms): 483 s on 32 vCPUs (AMD EPYC).", "r²SCAN+rVV10 single point of a capacitor in VASP, with Bader charges by critic2, 2 runs (224 atoms): 1,795 to 2,510 s each on 32 vCPUs (AMD EPYC).", "PBEsol, LDA, RPBE single points of a capacitor in VASP, 2 runs (224 atoms): 2,086 to 2,571 s each on 32 vCPUs (Intel Xeon).", "PBEsol single point of a capacitor in VASP, 2 runs (224 atoms): 1,794 to 2,237 s each on 32 vCPUs (Intel Xeon).", "r²SCAN+rVV10 single point of a capacitor with spin in VASP, 2 runs (224 atoms): 4,761 to 5,657 s each on 32 vCPUs (Intel Xeon).", "single points of a capacitor in VASP, with no result: 2,206 s on 32 vCPUs (AMD EPYC).", "r²SCAN+rVV10 band edges and Berry phase of a crystal that repeats the film's middle in VASP (12 atoms): 71 s on 32 vCPUs (Intel Xeon)."]}